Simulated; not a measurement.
{"property": "nucleation of a metal on a surface: a small cluster, flat against heaped", "metal": "In", "atoms": 3, "substrate": "bare MgO(100)", "series": ["In clusters on bare MgO(100), by the number of atoms", "Clusters of 3 atoms on bare MgO(100), by the metal", "Clusters of 3 In atoms, by the substrate"], "slab": "The slab was cut from the bulk crystal, with 3 planes, of which the lowest is held. Its back is bare and relaxed. Its cell has 96 atoms.", "method": "Plane-wave PAW DFT, with a dipole correction, a 2×2 k-mesh shifted off Γ and 0.03 eV of Gaussian smearing, from which the energies are extrapolated to none. r²SCAN+rVV10 (cutoff 570 eV) chose the structures. PBEsol (510 eV) and rev-vdW-DF2 (510 eV) relaxed those again wherever they give a value, with no wider search. All are on r²SCAN+rVV10's lattice. In the DFT code each final energy had a search for lower electronic states with collinear spins, which doesn't try every magnetic order. There is no spin–orbit, zero-point or thermal term, and no vibrations were calculated. The free atom is in each method's lowest state, which needn't be the real atom's.", "search": "The learned potentials PET-MAD-S v1.6.0 and PET-OMat-S v1.0.0 (with D3) and a third one relaxed 370 random, grown and altered starts, and any that split or came within 4.3 Å of its periodic image was dropped. r²SCAN+rVV10 at 450 eV on a 1×1 k-mesh shifted off Γ began to relax 12 of their low structures, and went on with 5, of which 2 had the full settings. A potential also chose some of the relaxations' steps, but every structure here ends on DFT's own forces (at most 0.06 eV/Å, or 0.08 in the other relaxed methods).", "definitions": "A cluster is heaped if an atom sits on top of others, or stands over 1.2 Å above one and clearly further from the slab, so an upright one counts. Any other is called flat, and can be tilted, puckered or even three-dimensional. Either may be a saddle. One under which a bond of the slab has parted counts apart, as reacted. Reactions, alloying and defects weren't searched for. But for their difference, the energies are of the lower of flat and heaped, and a positive binding is a gain.", "known_errors": "This method missed our own marks against measurements. In r²SCAN+rVV10, dimers' binding on metals had a median error of 47% (0.09 eV; always guessing the measured median gives 34%), too strong in 6 of 14, with the right sign in 10 of 11 changes over 0.1 eV. Lone atoms' binding, nearly all on metals, had a median error of 26% (0.53 eV; always guessing the measured median gives 15%), too strong in 21 of 26, with the right sign in 48 of 62 changes over 0.1 eV. Whether the flat cluster of six is the lower gave the observed wetting in 50 of 59 pairs, and wrongly said 'wets' in 9 and 'does not wet' in 0, while guessing that metals alone are wetted gets 50. No nitride, silica or passivated face was among these. A search of twice the effort from another seed, on 25 random pairs of this sort, ended over 0.1 eV lower for 8 of 129 structures and as much higher for 1 (by at most 1.2 eV, or 11% of that one's binding against free atoms). It found 6 forms that the first hadn't, and missed 3. With a denser mesh (and a metal one layer thicker) or a wider sheet, the binding per atom of 12 clusters of four against free atoms moved by at most 0.09 eV (2%). Heaped less flat moved by at most 0.11 eV (10% of its mean size), but for one case whose new search missed the lowest heap, by 2.0 eV.", "energies_eV": {"heaped less flat, for the whole cluster (positive if flat is lower)": {"r²SCAN+rVV10": 0.34, "PBEsol": 0.2, "rev-vdW-DF2": 0.28}, "binding per atom, against lone adatoms": {"r²SCAN+rVV10": 0.77, "PBEsol": 0.85, "rev-vdW-DF2": 0.75}, "binding of the last atom, against a lone adatom": {"r²SCAN+rVV10": 1.06, "PBEsol": 1.23, "rev-vdW-DF2": 1.07}, "binding per atom, against free atoms": {"r²SCAN+rVV10": 1.66, "PBEsol": 1.62, "rev-vdW-DF2": 1.46}}, "agreement_on_the_sign": {"heaped less flat, for the whole cluster (positive if flat is lower)": "all 3 methods agree", "binding per atom, against lone adatoms": "all 3 methods agree"}, "structures_in_r²SCAN+rVV10": {"surface_cell_ang": [[11.87, 0.0], [0.0, 11.87]], "flat": {"shape": "planar", "raised_atoms": 0, "distances_between_neighbours_ang": [3.0, 3.0, 3.79], "each_atom's_nearest_in_the_slab_ang": ["O 2.49", "O 2.49", "O 2.44"], "heights_over_the_clean_slab's_highest_atom_but_H_ang": [2.53, 2.54, 2.46], "largest_move_of_a_slab_atom_but_H_ang": 0.06, "bader_charge_e": -0.13, "atoms'_Hirshfeld_moments_muB": [0.1, 0.1, 0.5], "moment_of_the_cell_muB": 1.0, "highest_filled_and_lowest_empty_level_on_the_mesh_from_the_vacuum_eV": [-3.86, -3.05], "binding_within_the_cluster_lifted_off_and_frozen_eV": 3.11, "binding_of_that_frozen_cluster_to_the_slab_eV": 1.88, "distance_to_its_periodic_image_ang": 8.9, "atoms_from_its_middle_ang": ["In -1.89 0.79 0.02", "In 0.79 -1.89 0.03", "In 1.10 1.10 -0.05"], "nearest_slab_atoms_ang": ["O 1.06 1.05 -2.49", "O -1.91 1.05 -2.46", "O 1.05 -1.91 -2.45", "Mg -0.46 -0.46 -2.54", "Mg 2.57 2.57 -2.53", "Mg -3.44 -0.46 -2.55", "Mg -0.46 -3.44 -2.55", "Mg -0.43 2.59 -2.54", "Mg 2.60 -0.43 -2.54"]}, "heaped": {"shape": "planar", "raised_atoms": 1, "distances_between_neighbours_ang": [2.85, 2.85, 2.99], "each_atom's_nearest_in_the_slab_ang": ["O 5.02", "O 2.37", "O 2.37"], "heights_over_the_clean_slab's_highest_atom_but_H_ang": [4.87, 2.45, 2.45], "largest_move_of_a_slab_atom_but_H_ang": 0.09, "bader_charge_e": -0.13, "atoms'_Hirshfeld_moments_muB": [0.0, 0.4, 0.4], "moment_of_the_cell_muB": 1.0, "highest_filled_and_lowest_empty_level_on_the_mesh_from_the_vacuum_eV": [-3.87, -3.1], "binding_within_the_cluster_lifted_off_and_frozen_eV": 3.04, "binding_of_that_frozen_cluster_to_the_slab_eV": 1.61, "distance_to_its_periodic_image_ang": 8.9, "atoms_from_its_middle_ang": ["In 0.01 0.00 1.62", "In -0.01 1.50 -0.81", "In 0.00 -1.50 -0.81"], "nearest_slab_atoms_ang": ["O 0.00 -1.48 -3.18", "O 0.00 1.48 -3.18", "Mg -1.52 3.01 -3.28", "Mg -1.56 0.00 -3.26", "Mg -1.52 -3.01 -3.28", "Mg 1.52 -3.01 -3.28", "Mg 1.52 3.00 -3.28", "Mg 1.57 0.00 -3.27"]}}, "lone_adatom": {"binding_against_the_free_atom_eV": {"r²SCAN+rVV10": 0.89, "PBEsol": 0.77, "rev-vdW-DF2": 0.71}, "in_r²SCAN+rVV10": {"each_atom's_nearest_in_the_slab_ang": ["O 2.39"], "heights_over_the_clean_slab's_highest_atom_but_H_ang": [2.48], "largest_move_of_a_slab_atom_but_H_ang": 0.09, "bader_charge_e": -0.04, "atoms'_Hirshfeld_moments_muB": [0.6], "moment_of_the_cell_muB": 1.0, "highest_filled_and_lowest_empty_level_on_the_mesh_from_the_vacuum_eV": [-3.09, -2.52]}}, "free_atom's_unpaired_electrons": {"r²SCAN+rVV10": 1.0, "PBEsol": 1.0, "rev-vdW-DF2": 1.0, "HSE06+D3(BJ)": 1.0}, "clean_slab_in_r²SCAN+rVV10": {"band_edges_from_the_vacuum_on_a_2x2_mesh_through_Gamma_eV": [-5.46, -1.36]}, "other_runs": "Those of the lone adatom, the clean slab and the other references are in this pair's record of two atoms, and each smaller cluster's in its own.", "run_times": ["relaxations with a learned potential, and not DFT, 4 runs (99 atoms): 1 to 9 s each on one shared H100.", "search for a cluster's structures on the learned potential PET-MAD-S v1.6.0 (99 atoms): 482 s on 8 vCPUs (AMD EPYC).", "search for a cluster's structures on the learned potential PET-OMat-S v1.0.0 (99 atoms): 198 s on 8 vCPUs (Intel Xeon).", "r²SCAN+rVV10 points of a first look at a cluster, in the DFT code, 3 runs (99 atoms): 152 to 181 s each on 8 vCPUs (AMD EPYC 9755, Intel Xeon).", "r²SCAN+rVV10 points of a first look at a cluster (first steps chosen on PET-MAD-S v1.6.0, corrected to them), in the DFT code, 5 runs (99 atoms): 190 to 328 s each on 8 vCPUs (AMD EPYC, AMD EPYC 9755, Intel Xeon).", "r²SCAN+rVV10 points of a first look at a cluster (first steps chosen on PET-OMat-S v1.0.0, corrected to them), in the DFT code, 4 runs (99 atoms): 129 to 273 s each on 8 vCPUs (AMD EPYC 9755, Intel Xeon).", "r²SCAN+rVV10 points that relax a cluster (first steps chosen on PET-OMat-S v1.0.0, corrected to them), in the DFT code, 2 runs (99 atoms): 71 to 886 s each on 8 vCPUs (AMD EPYC 9755, Intel Xeon).", "r²SCAN+rVV10 points that relax a cluster (first steps chosen on PET-MAD-S v1.6.0, corrected to them), in the DFT code, 2 runs (99 atoms): 98 to 1,864 s each on 8 vCPUs (AMD EPYC 9755, Intel Xeon).", "r²SCAN+rVV10 points that relax a cluster, in the DFT code (99 atoms): 302 s on 8 vCPUs (Intel Xeon).", "r²SCAN+rVV10 points that relax a cluster, with the search for lower states (first steps chosen on PET-OMat-S v1.0.0, corrected to them), in the DFT code (99 atoms): 441 s on 16 vCPUs (Intel Xeon).", "r²SCAN+rVV10 points that relax a cluster, with the search for lower states (first steps chosen on PET-MAD-S v1.6.0, corrected to them), in the DFT code (99 atoms): 813 s on 16 vCPUs (Intel Xeon).", "PBEsol points that relax a cluster, with the search for lower states (first steps chosen on PET-OMat-S v1.0.0, corrected to them), in the DFT code (99 atoms): 322 s on 16 vCPUs (Intel Xeon).", "rev-vdW-DF2 points that relax a cluster, with the search for lower states (first steps chosen on PET-OMat-S v1.0.0, corrected to them), in the DFT code (99 atoms): 452 s on 16 vCPUs (AMD EPYC).", "r²SCAN+rVV10 single points of a cluster lifted off its slab, with the search for lower states, in the DFT code, 2 runs (3 atoms): 159 to 182 s each on 8 vCPUs (AMD EPYC, Intel Xeon).", "PBEsol points that relax a cluster, with the search for lower states (first steps chosen on PET-MAD-S v1.6.0, corrected to them), in the DFT code (99 atoms): 172 s on 16 vCPUs (AMD EPYC).", "rev-vdW-DF2 points that relax a cluster, with the search for lower states (first steps chosen on PET-MAD-S v1.6.0, corrected to them), in the DFT code (99 atoms): 792 s on 16 vCPUs (Intel Xeon)."]}